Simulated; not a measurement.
{"formula": "FrCaPS4", "space_group": "P2_1/m", "property": "band gap", "method": {"name": "HSE06, without phonons or spin–orbit coupling, but for the values that name the coupling", "program": "dft", "known_error": "In our tests on 150 semiconductors to which it gave 1 to 4 eV, HSE06 missed the measured gap by 0.3 eV on average, and was up to about 1 eV too narrow in ionic ones."}, "notes": ["HSE06's band edges were sought on its k-mesh, at points where the ground state's bands lie at or near their edges, and where its own levels pointed to a narrower gap. So a place that symmetry doesn't fix is usually taken from those bands, and is only rough.", "The change that spin–orbit coupling makes to the gap is from HSE06 made self-consistent with it.", "Coordinates of k are in the reciprocal axes of the conventional cell.", "The remaining notes are on the crystal's structure and ground state.", "Nearly all the compounds of Fr from which the hull is built are copies of like elements' compounds, so a missing competing phase is likelier than usual."], "structure": {"cell": {"a": 6.322, "b": 6.756, "c": 9.515, "beta": 109.97}, "sites": [["Fr", "2e", 0.2103, 0.25, 0.4289], ["Ca", "2e", 0.2713, 0.25, 0.9599], ["P", "2e", 0.6933, 0.25, 0.8296], ["S", "2e", 0.884, 0.25, 0.6952], ["S", "2e", 0.8895, 0.25, 0.0497], ["S", "4f", 0.5136, 0.5069, 0.2088]], "relaxed_in": "r²SCAN+rVV10", "starting_structure": "a guess, made by putting other elements into another crystal's structure, with its cell estimated from like compounds, by learned potentials and a fit to DFT's volumes"}, "values": {"band_gap_eV": 3.71, "gap_type": "indirect", "valence_top_at": "near k = (0.27, 0, −0.52)", "conduction_bottom_at": "zone-boundary point k = (0.5, 0, 0)", "least_direct_gap_eV": 3.81, "least_direct_gap_at": "zone-boundary point k = (0.5, 0, 0)", "band_gap_with_spin_orbit_eV": 3.71, "least_direct_gap_with_spin_orbit_eV": 3.81}, "ground_state": {"method": "r²SCAN+rVV10", "program": "dft", "energy_above_hull_meV_per_atom": 0, "band_gap_eV": 2.99, "band_gap_with_spin_orbit_eV": 2.98, "magnetic_order": "none"}, "run_times": {"this_property": ["HSE06 single point with band energies, 2 runs (14 atoms): 19 s (12 k-points, bands at 2 k-points) and 27 s (24 k-points, bands at 4 k-points) on 16 vCPUs (Intel Xeon).", "HSE06+SOC single point with band energies (14 atoms, 12 k-points, bands at 2 k-points): 7.1 min on 32 vCPUs (Intel Xeon).", "Together these used 4.0 vCPU-hours."]}}